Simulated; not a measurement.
{"series": "Competing phases: perovskite ATiO₃ with 2 Na for A and 2 Ta for Ti in 8 formula units, with its cations in a quasi-random order, stress-free", "what_changes": "A", "about": "These values are gathered from the members' own records, and the series may have further members that aren't given here. A pair of members is compared in the methods that have both. The methods disagree on it if two put it in opposite orders, each by more than any stated margin, and it's otherwise too close to tell if one is within that margin. Signs are counted likewise. A percentage is null where the mean size is within the margin. Agreement between methods doesn't show that they're right.", "quantities": [{"quantity": "its energy over the compounds into which it could split, in meV per formula unit", "methods_and_checks": ["DFT in VASP at 0 K, in small ordered cells, from structures that the learned potential PET-MAD proposed. Each functional has its own relaxations, but for HSE06, which is on the r²SCAN+rVV10 structures. For such cells it has no check against measurements. A doped cell is one arrangement in one shape of cell, either of which can decide the sign of a change."], "members": [{"member": "Ba", "note": "As the cell repeats, its added Na and Ta atoms form endless rows of sites under 4 Å apart.", "r²SCAN+rVV10": 100.1, "PBEsol": 66.8, "LDA": 87.6, "HSE06": 67.7}, {"member": "Ca", "note": "As the cell repeats, its added Na and Ta atoms form endless rows of sites under 4 Å apart. ", "r²SCAN+rVV10": 39.4, "PBEsol": 36.5, "LDA": 41.8, "HSE06": 31.3}, {"member": "Sr", "note": "As the cell repeats, its added Na and Ta atoms form endless rows of sites under 4 Å apart.", "r²SCAN+rVV10": 66.8, "PBEsol": 43.8, "LDA": 58.8, "HSE06": 48.1}], "agreement": {"margin": 1.5, "all methods": {"on_each_member's_sign": {"agree": 3, "disagree": 0}, "on_each_pair's_order": {"agree": 3, "disagree": 0}}, "PBEsol against r²SCAN+rVV10": {"on_each_member's_sign": {"agree": 3, "disagree": 0}, "on_each_pair's_order": {"agree": 3, "disagree": 0}, "mean_difference": -19.7, "mean_absolute_difference_as_percent_of_the_mean_size": 28.7, "mean_absolute_difference_in_changes_between_members_as_percent_of_their_mean_size": 50.1}, "LDA against r²SCAN+rVV10": {"on_each_member's_sign": {"agree": 3, "disagree": 0}, "on_each_pair's_order": {"agree": 3, "disagree": 0}, "mean_difference": -6.03, "mean_absolute_difference_as_percent_of_the_mean_size": 11.1, "mean_absolute_difference_in_changes_between_members_as_percent_of_their_mean_size": 24.5}, "HSE06 against r²SCAN+rVV10": {"on_each_member's_sign": {"agree": 3, "disagree": 0}, "on_each_pair's_order": {"agree": 3, "disagree": 0}, "mean_difference": -19.7, "mean_absolute_difference_as_percent_of_the_mean_size": 28.7, "mean_absolute_difference_in_changes_between_members_as_percent_of_their_mean_size": 40.0}}}]}